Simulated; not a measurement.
{"formula": "SmH2I", "space_group": "R-3m", "property": "Bader charges", "method": {"name": "r²SCAN+rVV10, with Bader's analysis of the density", "program": "our DFT code", "known_error": "In our tests on ten compounds of lanthanides with 4f in the core, our DFT code's charge on the lanthanide was 0.03 to 0.08 e higher than VASP's, and no other element's differed by more."}, "notes": ["A Bader charge is not an oxidation state: in a salt it's usually smaller, and in an alloy it also counts how the atoms share the space.", "Our own script averages the atoms' charges, and gives any maximum of the density on a bond between two like atoms of a non-metal or metalloid to those atoms.", "The values leave out spin–orbit coupling.", "The remaining notes are on the crystal's structure and ground state.", "Sm is calculated as trivalent, with its 4f electrons held in the core, so their moment and levels are left out. Its PAW file is pslibrary's, regenerated with an added f projector that was set by agreement with VASP.", "Sm's empty 4f level may really lie below the conduction band, and narrow the gap.", "The gap in r²SCAN+rVV10 is typically 20 to 30% too narrow, by our tests.", "The ground state's values with spin–orbit coupling are our DFT code's without it, plus the changes that VASP finds in r²SCAN, since our DFT code can't add it with our PAW files that hold 4f electrons in the core."], "values": {"mean_charges_e": {"Sm": 1.85, "H": -0.63, "I": -0.59}, "mean_basin_volumes_Å3": {"Sm": 17.2, "H": 8.5, "I": 40.4}}, "structure": {"cell": {"a": 3.932, "c": 33.446}, "sites": [["Sm", "6c", 0, 0, 0.118], ["H", "6c", 0, 0, 0.1865], ["H", "6c", 0, 0, 0.4562], ["I", "6c", 0, 0, 0.2808]], "relaxed_in": "r²SCAN+rVV10", "starting_structure": "a guess, made by putting other elements into another crystal's structure, and relaxing or resizing it with learned potentials"}, "ground_state": {"method": "r²SCAN+rVV10", "program": "our DFT code", "energy_above_hull_meV_per_atom": 0, "magnetic_order_without_4f_moments": "none"}, "run_times": {"this_property": ["Our DFT code, r²SCAN+rVV10 single point with Bader charges (8 atoms, 338 k-points): 22 s on 4 vCPUs (Intel Xeon)."]}}